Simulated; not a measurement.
{"formula": "RaLuAgS3", "space_group": "C2/m", "property": "band gap", "method": {"name": "HSE06, without phonons or spin–orbit coupling, but for the values that name the coupling", "program": "dft", "known_error": "In our tests on 80 compounds of Cu or Ag, HSE06 missed the measured gap by 0.35 eV on average, and was usually too narrow."}, "notes": ["The change that spin–orbit coupling makes to the gap is from HSE06 made self-consistent with it.", "Coordinates of k are in the reciprocal axes of the conventional cell.", "The remaining notes are on the crystal's structure and ground state.", "Nearly all the compounds of Ra from which the hull is built are copies of like elements' compounds, so a missing competing phase is likelier than usual."], "structure": {"cell": {"a": 17.516, "b": 4.043, "c": 8.668, "beta": 102.3}, "sites": [["Ag", "4i", 0.0166, 0, 0.7096], ["Ra", "4i", 0.3623, 0, 0.9299], ["Lu", "4i", 0.3369, 0, 0.424], ["S", "2a", 0, 0, 0], ["S", "2d", 0, 0.5, 0.5], ["S", "4i", 0.1734, 0, 0.7877], ["S", "4i", 0.1765, 0, 0.3752]], "relaxed_in": "r²SCAN", "starting_structure": "a guess, made by putting other elements into another crystal's structure, with its cell estimated from like compounds, by learned potentials and a fit to DFT's volumes"}, "values": {"band_gap_eV": 2.0, "gap_type": "indirect", "valence_top_at": "Γ", "conduction_bottom_at": "zone-boundary point k = (1, 0, 0)", "least_direct_gap_eV": 2.06, "least_direct_gap_at": "zone-boundary point k = (1, 0, 0)", "band_gap_with_spin_orbit_eV": 2.0, "least_direct_gap_with_spin_orbit_eV": 2.05}, "ground_state": {"method": "r²SCAN", "program": "dft", "energy_above_hull_meV_per_atom": 25, "band_gap_eV": 1.41, "band_gap_with_spin_orbit_eV": 1.4, "magnetic_order": "none"}, "run_times": {"this_property": ["HSE06 single point with band energies (12 atoms, 60 k-points, bands at 3 k-points): 58 s on 32 vCPUs (Intel Xeon).", "HSE06 single point with band energies (12 atoms, 15 k-points, bands at 1 k-point): 26 s on 16 vCPUs (Intel Xeon).", "HSE06+SOC single point with band energies (12 atoms, 15 k-points, bands at 1 k-point): 6.7 min on 32 vCPUs (Intel Xeon).", "Together these used 4.2 vCPU-hours."]}}